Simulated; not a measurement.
{"material": "amorphous Si₈₄Ta₁₆ oxynitride with 26% N", "family": "silicate, aluminate and oxynitride glasses", "design": {"Al": 0, "Mg": 0, "Sr": 0, "La": 0, "Y": 0, "Sc": 0, "Ta": 16, "Ti": 0, "nitrogen": 26}, "nominal_atomic_percent": {"Si": 29.57, "Ta": 5.63, "O": 47.95, "N": 16.85}, "method": "One small cell of this glass, which a learned potential quenched from the melt. r²SCAN in the DFT code relaxed the atoms without spin, in a cell whose volume the potential had set, and HSE06 was run on the result. A gap lies between a cell's highest filled and lowest empty levels at Γ, so tail and defect states count. The formation energy is from the elements' crystals and O₂ and N₂ molecules, with no correction. The quench is many orders of magnitude faster than any real melt's, and the glass has no hydrogen or pores, so a deposited film may be denser or lighter. This composition may crystallise, unmix or lose nitrogen when it is really melted.", "check_against_measurements": "None of these values has been checked against measurements.", "atoms_in_the_cell": {"N": 13, "O": 39, "Si": 23, "Ta": 5}, "shows_crystalline_order": false, "formation_energy_ev_per_atom": -2.362, "r2scan_gap_ev": 2.462, "hse06_gap_ev": 3.398, "relaxation": {"converged": true, "steps": 9, "energy_change_ev": -0.234, "largest_force_left_ev_per_angstrom": 0.051}, "structure_from_the_learned_potential": {"cubic_cell_side_angstrom": 10.36, "positions_angstrom": {"N": [[6.498, 6.368, 6.168], [3.877, 7.589, 5.804], [1.982, 9.315, 7.672], [4.631, 7.45, 8.298], [0.468, 4.2, 7.586], [3.554, 1.837, 1.229], [7.301, 9.592, 4.566], [0.024, 8.572, 3.624], [8.351, 2.745, 1.722], [2.719, 3.637, 3.08], [0.794, 1.889, 1.796], [4.176, 4.618, 0.891], [6.661, 4.018, 10.078]], "O": [[5.226, 1.614, 9.398], [7.804, 7.125, 3.882], [8.046, 4.695, 4.345], [7.148, 0.811, 6.707], [2.449, 5.727, 9.091], [9.221, 5.962, 6.019], [2.429, 0.9, 9.728], [7.106, 8.942, 1.981], [5.387, 2.903, 2.762], [1.931, 3.498, 10.194], [9.039, 7.86, 0.62], [9.157, 2.973, 9.466], [9.362, 0.904, 3.412], [2.23, 4.728, 5.598], [4.812, 0.464, 5.285], [5.233, 7.949, 3.502], [4.461, 9.682, 0.093], [8.98, 5.151, 0.732], [1.239, 6.595, 7.068], [4.086, 2.97, 5.277], [5.968, 9.001, 6.841], [2.402, 1.244, 4.069], [2.587, 7.467, 3.361], [9.01, 0.185, 0.904], [8.883, 2.806, 6.755], [4.255, 3.909, 8.721], [6.385, 3.118, 7.481], [0.006, 6.372, 9.38], [0.104, 10.337, 6.002], [0.705, 6.704, 1.617], [5.824, 6.728, 0.377], [6.601, 5.039, 2.178], [7.208, 9.163, 9.752], [4.282, 5.52, 4.114], [7.02, 2.489, 4.839], [2.54, 1.255, 6.592], [0.392, 3.137, 4.365], [0.556, 5.942, 4.06], [0.384, 1.424, 8.083]], "Si": [[0.963, 7.232, 3.161], [3.361, 4.256, 4.56], [5.686, 3.142, 8.919], [3.494, 1.445, 5.306], [7.354, 2.387, 6.418], [9.87, 6.497, 0.551], [7.797, 6.104, 5.197], [3.965, 7.132, 4.155], [0.95, 5.604, 8.346], [6.255, 10.186, 5.783], [4.023, 0.89, 10.252], [1.505, 2.445, 3.348], [5.418, 7.457, 6.68], [1.962, 2.006, 0.525], [8.153, 9.175, 0.756], [1.263, 0.39, 7.152], [3.208, 4.466, 9.83], [8.302, 3.733, 0.268], [9.935, 2.832, 8.027], [9.473, 1.435, 1.871], [4.001, 3.272, 2.008], [5.818, 5.128, 0.774], [6.818, 8.347, 3.487]], "Ta": [[0.303, 4.743, 5.495], [9.401, 9.787, 4.545], [5.53, 8.287, 9.764], [7.169, 3.485, 3.174], [2.763, 7.703, 7.419]]}}, "structure_relaxed_by_dft": {"cubic_cell_side_angstrom": 10.36, "positions_angstrom": {"N": [[6.476, 6.31, 6.157], [3.862, 7.563, 5.866], [2.016, 9.352, 7.724], [4.733, 7.56, 8.346], [0.449, 4.238, 7.536], [3.549, 1.855, 1.254], [7.332, 9.559, 4.511], [10.301, 8.552, 3.612], [8.346, 2.726, 1.705], [2.681, 3.657, 3.067], [0.789, 1.864, 1.768], [4.192, 4.601, 0.902], [6.673, 4.024, 10.089]], "O": [[5.241, 1.607, 9.452], [7.718, 7.052, 3.832], [8.146, 4.661, 4.342], [7.235, 0.766, 6.641], [2.489, 5.721, 9.066], [9.21, 6.018, 6.001], [2.45, 0.904, 9.742], [7.051, 8.882, 1.927], [5.404, 2.921, 2.771], [1.941, 3.494, 10.182], [9.04, 7.827, 0.622], [9.163, 3.0, 9.435], [9.338, 0.943, 3.416], [2.116, 4.766, 5.557], [4.838, 0.517, 5.266], [5.189, 7.958, 3.523], [4.444, 9.689, 0.172], [9.01, 5.134, 0.754], [1.245, 6.703, 7.129], [4.029, 3.026, 5.276], [5.974, 8.992, 6.73], [2.409, 1.244, 4.058], [2.534, 7.5, 3.426], [9.002, 0.148, 0.909], [8.893, 2.815, 6.717], [4.276, 3.906, 8.727], [6.414, 3.054, 7.52], [0.042, 6.329, 9.399], [0.163, 10.34, 5.993], [0.743, 6.719, 1.608], [5.818, 6.709, 0.459], [6.644, 5.023, 2.208], [7.213, 9.124, 9.736], [4.227, 5.543, 4.13], [6.985, 2.515, 4.863], [2.559, 1.282, 6.58], [0.369, 3.093, 4.325], [0.481, 5.911, 3.99], [0.406, 1.461, 8.063]], "Si": [[0.931, 7.233, 3.163], [3.282, 4.294, 4.56], [5.689, 3.126, 8.946], [3.505, 1.476, 5.286], [7.364, 2.355, 6.425], [9.901, 6.477, 0.553], [7.784, 6.091, 5.184], [3.926, 7.158, 4.205], [0.969, 5.619, 8.306], [6.278, 10.186, 5.714], [4.03, 0.891, 10.291], [1.505, 2.421, 3.328], [5.45, 7.449, 6.691], [1.98, 2.005, 0.528], [8.152, 9.132, 0.751], [1.294, 0.413, 7.14], [3.224, 4.461, 9.829], [8.321, 3.741, 0.259], [9.95, 2.866, 7.992], [9.464, 1.408, 1.864], [3.999, 3.277, 2.04], [5.828, 5.111, 0.812], [6.789, 8.315, 3.458]], "Ta": [[0.194, 4.721, 5.411], [9.406, 9.808, 4.558], [5.533, 8.294, 9.874], [7.194, 3.466, 3.195], [2.803, 7.745, 7.49]]}}, "run_times": ["a learned potential's quench at 7 K/ps in LAMMPS, 4 melts to a run, 4 runs (398 to 403 atoms): 3,534 to 4,655 s each on 4 vCPUs (AMD EPYC).", "a learned potential's quench of 6 small cells in LAMMPS (82 atoms): 228 s on 4 vCPUs (AMD EPYC).", "r²SCAN relaxation, 6 runs (77 to 82 atoms): 26 to 93 s each on 16 vCPUs (AMD EPYC, Intel Xeon).", "r²SCAN single point, 6 runs (77 to 82 atoms): 5 to 28 s each on 16 vCPUs (AMD EPYC, Intel Xeon).", "HSE06 single point, 6 runs (77 to 82 atoms): 12 to 44 s each on 16 vCPUs (AMD EPYC, Intel Xeon)."]}